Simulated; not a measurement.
{"formula": "Y8Sn5P", "space_group": "I-4", "property": "magnetic ordering temperature, exchange couplings and magnons", "method": {"name": "r²SCAN linear response, with a classical Monte Carlo", "program": "The DFT code and UppASD 6.0.2"}, "notes": ["The spins are turned slightly, with all the electrons free to relax, and the energy is mapped on E = −Σ J e·e over pairs of unit vectors, so a positive J favours parallel spins.", "The Curie–Weiss temperature is much rougher than an ordering temperature, and can have the wrong sign where couplings compete.", "A coupling's neighbours are the number of such pairs that an atom of its first site has, on average.", "An element's sites are numbered as they come in the structure.", "The values leave out spin–orbit coupling."], "caution": "Some of these results are doubtful; see the notes after them.", "structure": {"cell": {"a": 9.123, "c": 9.291}, "sites": [["Y", "8g", 0.0726, 0.3213, 0.9461], ["Y", "8g", 0.0667, 0.1958, 0.3011], ["Sn", "2a", 0, 0, 0], ["Sn", "8g", 0.1218, 0.249, 0.625], ["P", "2c", 0, 0.5, 0.25]], "relaxed_in": "r²SCAN", "starting_structure": "a guess, made by putting other elements into a known structure and scaling its cell"}, "values": {"curie_temperature_K": 24, "mean_field_temperature_K": 26, "curie_weiss_temperature_K": 26, "model_keeps_the_order": true, "magnon_bandwidth_meV": 164, "spin_wave_stiffness_meV_Å2": 1080, "exchange_stiffness_pJ_per_m": 0.93, "mean_spins_with_what_they_induce_μB": {"Y1": 0.1, "Y2": 0.11}, "chief_couplings": [{"pair": "Y1–Y2", "distance_Å": 3.49, "neighbours": 1, "J_meV": 0.73}, {"pair": "Y1–Y2", "distance_Å": 3.56, "neighbours": 1, "J_meV": 0.65}, {"pair": "Y1–Y2", "distance_Å": 3.87, "neighbours": 1, "J_meV": 0.07}, {"pair": "Y1–Y2", "distance_Å": 4.08, "neighbours": 1, "J_meV": 0.11}, {"pair": "Y1–Y2", "distance_Å": 4.29, "neighbours": 1, "J_meV": 0.23}, {"pair": "Y1–Y2", "distance_Å": 4.37, "neighbours": 1, "J_meV": 0.22}, {"pair": "Y1–Y1", "distance_Å": 3.52, "neighbours": 1, "J_meV": 0.54}, {"pair": "Y2–Y2", "distance_Å": 3.77, "neighbours": 1, "J_meV": 0.45}, {"pair": "Y2–Y2", "distance_Å": 4.13, "neighbours": 2, "J_meV": 0.35}]}, "ground_state": {"method": "r²SCAN", "program": "dft", "energy_above_hull_meV_per_atom": 77, "magnetic_order": "ferromagnetic", "kind_of_order_is_decided_in_this_method": false}, "notes_on_the_results": {"notes": ["No d or f shell in it has a moment of over 0.25 μB, so the model takes the atoms with the largest moments for its spins. Such moments needn't act as rigid spins, so its temperatures may be far off.", "In this calculation it is a metal.", "All of one atom's couplings add up to: Y1 +6.32, Y2 +6.98 meV. The model fades them out between 12 and 24 Å, and each sum is of the faded ones, though the chief couplings are given whole. Couplings that aren't listed change these sums markedly.", "In the model this order is stable against every small turn, so no spiral, canting or other order lies lower.", "Moments this small change their size as they turn, which the model leaves out, so the temperatures may be wrong by a factor of two or more.", "The magnons are from linear spin-wave theory without anisotropy. The higher magnons would be broadened by the electrons' spin flips. The model holds these small moments at a fixed size, so its magnons may be far off.", "The response is on a k-mesh of 256 points, with a smearing of 0.1 eV.", "A metal's distant couplings converge slowly. In our test on 142 metals of up to 16 atoms, by the force theorem, a k-mesh 1.5 times as fine, with the couplings faded out by 36 Å, changed the mean-field temperature by a median 1%. It changed those stiffnesses and magnon speeds that we would give as values by a median 3%, and one in ten by over 14%, and it reversed the order's stability against small turns in 9 of the metals.", "The remaining notes are on the crystal's structure and ground state.", "The magnetic order is undecided, since no order with opposed spins was tried. DFT often gives a metal weak moments that the real one lacks, so this one's may not be real."]}, "run_times": {"this_property": ["r²SCAN single point (14 atoms, 45 k-points, spin-polarised, light settings): 21 s on 4 vCPUs (Intel Xeon).", "r²SCAN single point with exchange couplings (14 atoms, 256 k-points, spin-polarised): 47 min on 16 vCPUs (Intel Xeon).", "UppASD, classical Heisenberg Monte Carlo temperature scan with the model's ground state and spin waves (8 spins and 4,848 couplings per cell, supercells of some thousands of spins): 6.7 min on 2 vCPUs (AMD EPYC).", "Together these used 13 vCPU-hours."]}}